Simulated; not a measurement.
{"series": "Reactions with AlCl3 in the gas: exchange of ligands, by its Al–Cl, at a precursor's Cp", "what_changes": "the precursor, which may be a fragment of one or the product of its earlier exchanges, and may never have been made", "about": "These values are gathered from the members' own records, and the series may have further members that aren't given here. A pair of members is compared in the methods that have both. The methods disagree on it if two put it in opposite orders, each by more than any stated margin, and it's otherwise too close to tell if one is within that margin. Signs are counted likewise. A percentage is null where the mean size is within the margin. Agreement between methods doesn't show that they're right.", "quantities": [{"quantity": "the reaction's enthalpy at 298 K, in kJ/mol", "methods_and_checks": ["Single points in def2-TZVPD in PySCF, on ωB97X-D3(BJ) structures (or in a few cases ωB97X-V's) that the learned potential OrbMol-v2 proposed, with harmonic thermal terms. Each is one reaction of free molecules in the gas, which was listed by rule, and the pair may react faster in another way. Against measurements on small molecules, ωB97M-V missed three of our five marks. Its reaction enthalpies are off by 7 kJ/mol on average (8%) in 27 cases with no transition metal, which passed, and by 20 (24%) in 14 with one, which missed. Its 16 rates of abstraction are off threefold on average, which passed. Its 12 other rates are off twentyfold, and their changes between like cases by 106%, which missed. The worst are its only two of transition metals: Ti(NMe2)4 with NH3 is ten million times too slow, for no known reason, and Fe(CO)4 with H2, which changes spin, 20,000 times too fast. Its 20 activation energies are off by 7 kJ/mol (42%), which missed. In that order CCSD(T), which lacks that Ti case, is off by 6%, 16%, elevenfold, eightfold and 21%. Four more cases have no calculated rate. Nearly all the rates are of silanes and germanes, and none is of Mo, W, Ru, Rh or Ir, nor of an exchange between centres, a silylation, an addition to an oxo or a transfer of O."], "members": [{"member": "CoCp(CO)2 + AlCl3 → CoCl(CO)2 + AlCpCl2 (Cp is cyclopentadienyl, C5H5) (CoCl(CO)2 as a triplet)", "note": "Its own record has doubts.", "ωB97M-V": 76.4, "PW6B95-D3(BJ)": 79.2, "PBE0-D3(BJ)": 82.2, "r²SCAN-D4": 141.4}, {"member": "CoCp2 + AlCl3 → CoCpCl + AlCpCl2 (Cp is cyclopentadienyl, C5H5) (CoCpCl as a quartet)", "note": "Its own record has doubts.", "ωB97M-V": 44.8, "PW6B95-D3(BJ)": 47.5, "PBE0-D3(BJ)": 39.3, "r²SCAN-D4": 93.8}, {"member": "Cu(P(CH3)3)Cp + AlCl3 → Cu(P(CH3)3)Cl + AlCpCl2 (Cp is cyclopentadienyl, C5H5)", "note": "Its own record has doubts.", "ωB97M-V": 0.6, "PW6B95-D3(BJ)": -5.3, "PBE0-D3(BJ)": -7.1, "r²SCAN-D4": 9.3}, {"member": "Hf(N(CH3)2)3Cp + AlCl3 → Hf(N(CH3)2)3Cl + AlCpCl2 (Cp is cyclopentadienyl, C5H5)", "note": "Its own record has doubts.", "ωB97M-V": 19.5, "PW6B95-D3(BJ)": 11.6, "PBE0-D3(BJ)": 6.4, "r²SCAN-D4": 9.0}, {"member": "InCp + AlCl3 → InCl + AlCpCl2 (Cp is cyclopentadienyl, C5H5)", "note": "Its own record has doubts.", "ωB97M-V": 22.1, "PW6B95-D3(BJ)": 17.2, "PBE0-D3(BJ)": 16.8, "r²SCAN-D4": 26.1}, {"member": "Ir(C2H4)2Cp + AlCl3 → Ir(C2H4)2Cl + AlCpCl2 (Cp is cyclopentadienyl, C5H5)", "note": "Its own record has doubts.", "ωB97M-V": 173.6, "PW6B95-D3(BJ)": 154.9, "PBE0-D3(BJ)": 159.7, "r²SCAN-D4": 154.3}, {"member": "Ir(CH2CHCHCH2)Cp + AlCl3 → Ir(CH2CHCHCH2)Cl + AlCpCl2 (Cp is cyclopentadienyl, C5H5)", "note": "Its own record has doubts.", "ωB97M-V": 165.2, "PW6B95-D3(BJ)": 149.7, "PBE0-D3(BJ)": 152.9, "r²SCAN-D4": 145.6}, {"member": "Ir(cod)Cp + AlCl3 → Ir(cod)Cl + AlCpCl2 (cod is 1,5-cyclooctadiene, C8H12) (Cp is cyclopentadienyl, C5H5)", "note": "Its own record has doubts.", "ωB97M-V": 161.5, "PW6B95-D3(BJ)": 141.2, "PBE0-D3(BJ)": 145.5, "r²SCAN-D4": 139.6}, {"member": "IrCp(CO)2 + AlCl3 → IrCl(CO)2 + AlCpCl2 (Cp is cyclopentadienyl, C5H5)", "note": "Its own record has doubts.", "ωB97M-V": 155.7, "PW6B95-D3(BJ)": 140.3, "PBE0-D3(BJ)": 141.5, "r²SCAN-D4": 134.9}, {"member": "MgCp2 + AlCl3 → MgCpCl + AlCpCl2 (Cp is cyclopentadienyl, C5H5)", "note": "Its own record has doubts.", "ωB97M-V": 5.0, "PW6B95-D3(BJ)": 0.1, "PBE0-D3(BJ)": 2.1, "r²SCAN-D4": 10.1}, {"member": "MnCp2 + AlCl3 → MnCpCl + AlCpCl2 (Cp is cyclopentadienyl, C5H5) (MnCp2 as a sextet) (MnCpCl as a sextet)", "note": "Its own record has doubts.", "ωB97M-V": 2.2, "PW6B95-D3(BJ)": -6.9, "PBE0-D3(BJ)": -9.4, "r²SCAN-D4": -3.4}, {"member": "Mo(CH2CHCH2)Cp(CO)2 + AlCl3 → Mo(CH2CHCH2)Cl(CO)2 + AlCpCl2 (Cp is cyclopentadienyl, C5H5)", "ωB97M-V": 171.4, "PW6B95-D3(BJ)": 158.1, "PBE0-D3(BJ)": 154.8, "r²SCAN-D4": 152.3}, {"member": "MoCp(CO)2(NO) + AlCl3 → MoCl(CO)2(NO) + AlCpCl2 (Cp is cyclopentadienyl, C5H5)", "ωB97M-V": 155.3, "PW6B95-D3(BJ)": 143.5, "PBE0-D3(BJ)": 142.7, "r²SCAN-D4": 141.3}, {"member": "MoCp2Cl2 + AlCl3 → MoCpCl3 + AlCpCl2 (Cp is cyclopentadienyl, C5H5) (MoCpCl3 as a triplet)", "note": "Its own record has doubts.", "ωB97M-V": 105.8, "PW6B95-D3(BJ)": 102.3, "PBE0-D3(BJ)": 88.1, "r²SCAN-D4": 76.2}, {"member": "MoH2Cp2 + AlCl3 → MoH2CpCl + AlCpCl2 (Cp is cyclopentadienyl, C5H5)", "note": "Its own record has doubts.", "ωB97M-V": 179.3, "PW6B95-D3(BJ)": 171.6, "PBE0-D3(BJ)": 173.4, "r²SCAN-D4": 167.2}, {"member": "MoHCp(CO)3 + AlCl3 → MoHCl(CO)3 + AlCpCl2 (Cp is cyclopentadienyl, C5H5)", "ωB97M-V": 192.8, "PW6B95-D3(BJ)": 178.2, "PBE0-D3(BJ)": 174.6, "r²SCAN-D4": 171.0}, {"member": "NbCp(CO)4 + AlCl3 → NbCl(CO)4 + AlCpCl2 (Cp is cyclopentadienyl, C5H5)", "note": "Its own record has doubts.", "ωB97M-V": 158.7, "PW6B95-D3(BJ)": 150.6, "PBE0-D3(BJ)": 147.0, "r²SCAN-D4": 142.1}, {"member": "NbH3Cp2 + AlCl3 → NbH3CpCl + AlCpCl2 (Cp is cyclopentadienyl, C5H5)", "note": "Its own record has doubts.", "ωB97M-V": 134.2, "PW6B95-D3(BJ)": 129.6, "PBE0-D3(BJ)": 129.0, "r²SCAN-D4": 123.5}, {"member": "Ni(CH2CHCH2)Cp + AlCl3 → Ni(CH2CHCH2)Cl + AlCpCl2 (Cp is cyclopentadienyl, C5H5)", "note": "Its own record has doubts.", "ωB97M-V": 96.3, "PW6B95-D3(BJ)": 88.5, "PBE0-D3(BJ)": 89.0, "r²SCAN-D4": 108.3}, {"member": "NiCp(NO) + AlCl3 → NiCl(NO) + AlCpCl2 (Cp is cyclopentadienyl, C5H5)", "note": "Its own record has doubts.", "ωB97M-V": 86.9, "PW6B95-D3(BJ)": 84.6, "PBE0-D3(BJ)": 83.0, "r²SCAN-D4": 113.3}, {"member": "NiCp2 + AlCl3 → NiCpCl + AlCpCl2 (Cp is cyclopentadienyl, C5H5) (NiCp2 as a triplet) (NiCpCl as a triplet)", "note": "Its own record has doubts.", "ωB97M-V": 59.1, "PW6B95-D3(BJ)": 52.6, "PBE0-D3(BJ)": 50.7, "r²SCAN-D4": 66.0}, {"member": "Pt(CH3)3Cp + AlCl3 → Pt(CH3)3Cl + AlCpCl2 (Cp is cyclopentadienyl, C5H5)", "note": "Its own record has doubts.", "ωB97M-V": 98.8, "PW6B95-D3(BJ)": 84.3, "PBE0-D3(BJ)": 85.5, "r²SCAN-D4": 83.8}, {"member": "Rh(C2H4)2Cp + AlCl3 → Rh(C2H4)2Cl + AlCpCl2 (Cp is cyclopentadienyl, C5H5)", "note": "Its own record has doubts.", "ωB97M-V": 142.1, "PW6B95-D3(BJ)": 128.0, "PBE0-D3(BJ)": 132.1, "r²SCAN-D4": 137.5}, {"member": "Rh(CH2CHCHCH2)Cp + AlCl3 → Rh(CH2CHCHCH2)Cl + AlCpCl2 (Cp is cyclopentadienyl, C5H5)", "note": "Its own record has doubts.", "ωB97M-V": 148.8, "PW6B95-D3(BJ)": 136.8, "PBE0-D3(BJ)": 138.3, "r²SCAN-D4": 141.4}, {"member": "Rh(cod)Cp + AlCl3 → Rh(cod)Cl + AlCpCl2 (cod is 1,5-cyclooctadiene, C8H12) (Cp is cyclopentadienyl, C5H5)", "note": "Its own record has doubts.", "ωB97M-V": 131.1, "PW6B95-D3(BJ)": 115.7, "PBE0-D3(BJ)": 119.3, "r²SCAN-D4": 124.5}, {"member": "RhCp(CO)2 + AlCl3 → RhCl(CO)2 + AlCpCl2 (Cp is cyclopentadienyl, C5H5)", "ωB97M-V": 149.2, "PW6B95-D3(BJ)": 140.6, "PBE0-D3(BJ)": 142.0, "r²SCAN-D4": 149.3}, {"member": "Ru(C2H5)Cp(CO)2 + AlCl3 → Ru(C2H5)Cl(CO)2 + AlCpCl2 (Cp is cyclopentadienyl, C5H5)", "ωB97M-V": 156.2, "PW6B95-D3(BJ)": 137.5, "PBE0-D3(BJ)": 140.5, "r²SCAN-D4": 140.3}, {"member": "Ru(CH3)Cp(CO)2 + AlCl3 → Ru(CH3)Cl(CO)2 + AlCpCl2 (Cp is cyclopentadienyl, C5H5)", "note": "Its own record has doubts.", "ωB97M-V": 175.9, "PW6B95-D3(BJ)": 156.0, "PBE0-D3(BJ)": 155.4, "r²SCAN-D4": 151.3}, {"member": "RuCp2 + AlCl3 → RuCpCl + AlCpCl2 (Cp is cyclopentadienyl, C5H5)", "ωB97M-V": 247.3, "PW6B95-D3(BJ)": 236.5, "PBE0-D3(BJ)": 239.1, "r²SCAN-D4": 237.1}, {"member": "Sc(Me-amd)Cp2 + AlCl3 → Sc(Me-amd)CpCl + AlCpCl2 (Me-amd is N,N'-dimethylacetamidinate, C4H9N2) (Cp is cyclopentadienyl, C5H5)", "note": "Its own record has doubts.", "ωB97M-V": 23.0, "PW6B95-D3(BJ)": 18.2, "PBE0-D3(BJ)": 14.2, "r²SCAN-D4": 21.0}, {"member": "ScCp2Cl + AlCl3 → ScCpCl2 + AlCpCl2 (Cp is cyclopentadienyl, C5H5)", "note": "Its own record has doubts.", "ωB97M-V": 52.9, "PW6B95-D3(BJ)": 47.8, "PBE0-D3(BJ)": 45.0, "r²SCAN-D4": 49.1}, {"member": "ScCp3 + AlCl3 → ScCp2Cl + AlCpCl2 (Cp is cyclopentadienyl, C5H5)", "ωB97M-V": -44.9, "PW6B95-D3(BJ)": -43.1, "PBE0-D3(BJ)": -53.4, "r²SCAN-D4": -45.5}, {"member": "TaCp(CO)4 + AlCl3 → TaCl(CO)4 + AlCpCl2 (Cp is cyclopentadienyl, C5H5)", "ωB97M-V": 146.3, "PW6B95-D3(BJ)": 138.9, "PBE0-D3(BJ)": 135.2, "r²SCAN-D4": 130.8}, {"member": "TaH3Cp2 + AlCl3 → TaH3CpCl + AlCpCl2 (Cp is cyclopentadienyl, C5H5)", "note": "Its own record has doubts.", "ωB97M-V": 118.9, "PW6B95-D3(BJ)": 116.8, "PBE0-D3(BJ)": 115.7, "r²SCAN-D4": 109.9}, {"member": "Ti(CH3)2Cp2 + AlCl3 → Ti(CH3)2CpCl + AlCpCl2 (Cp is cyclopentadienyl, C5H5)", "note": "Its own record has doubts.", "ωB97M-V": 28.9, "PW6B95-D3(BJ)": 28.6, "PBE0-D3(BJ)": 19.0, "r²SCAN-D4": 19.1}, {"member": "Ti(N(CH3)2)3Cp + AlCl3 → Ti(N(CH3)2)3Cl + AlCpCl2 (Cp is cyclopentadienyl, C5H5)", "note": "Its own record has doubts.", "ωB97M-V": -0.5, "PW6B95-D3(BJ)": -4.3, "PBE0-D3(BJ)": -11.2, "r²SCAN-D4": -8.5}, {"member": "TiCpCl3 + AlCl3 → TiCl4 + AlCpCl2 (Cp is cyclopentadienyl, C5H5)", "ωB97M-V": 85.5, "PW6B95-D3(BJ)": 79.1, "PBE0-D3(BJ)": 76.2, "r²SCAN-D4": 69.3}, {"member": "WH2Cp2 + AlCl3 → WH2CpCl + AlCpCl2 (Cp is cyclopentadienyl, C5H5)", "note": "Its own record has doubts.", "ωB97M-V": 171.3, "PW6B95-D3(BJ)": 165.5, "PBE0-D3(BJ)": 166.9, "r²SCAN-D4": 159.1}, {"member": "YCp3 + AlCl3 → YCp2Cl + AlCpCl2 (Cp is cyclopentadienyl, C5H5)", "note": "Its own record has doubts.", "ωB97M-V": 6.4, "PW6B95-D3(BJ)": 3.4, "PBE0-D3(BJ)": -4.8, "r²SCAN-D4": 0.8}], "agreement": {"margin": 4.0, "all methods": {"on_each_member's_sign": {"agree": 34, "disagree": 2, "too_close_to_tell": 3}, "on_each_pair's_order": {"agree": 646, "disagree": 30, "too_close_to_tell": 65}}, "PW6B95-D3(BJ) against ωB97M-V": {"on_each_member's_sign": {"agree": 34, "disagree": 0, "too_close_to_tell": 5}, "on_each_pair's_order": {"agree": 693, "disagree": 1, "too_close_to_tell": 47}, "mean_difference": -8.42, "mean_absolute_difference_as_percent_of_the_mean_size": 8.4, "mean_absolute_difference_in_changes_between_members_as_percent_of_their_mean_size": 8.8}, "PBE0-D3(BJ) against ωB97M-V": {"on_each_member's_sign": {"agree": 34, "disagree": 1, "too_close_to_tell": 4}, "on_each_pair's_order": {"agree": 690, "disagree": 2, "too_close_to_tell": 49}, "mean_difference": -9.91, "mean_absolute_difference_as_percent_of_the_mean_size": 9.7, "mean_absolute_difference_in_changes_between_members_as_percent_of_their_mean_size": 6.9}, "r²SCAN-D4 against ωB97M-V": {"on_each_member's_sign": {"agree": 35, "disagree": 0, "too_close_to_tell": 4}, "on_each_pair's_order": {"agree": 654, "disagree": 30, "too_close_to_tell": 57}, "mean_difference": -5.42, "mean_absolute_difference_as_percent_of_the_mean_size": 13.8, "mean_absolute_difference_in_changes_between_members_as_percent_of_their_mean_size": 22.2}}}, {"quantity": "the enthalpy of the fastest path's highest saddle over the free reactants at 298 K, in kJ/mol", "methods_and_checks": ["Single points in def2-TZVPD in PySCF, on ωB97X-D3(BJ) structures (or in a few cases ωB97X-V's) that the learned potential OrbMol-v2 proposed, with harmonic thermal terms. Each is one reaction of free molecules in the gas, which was listed by rule, and the pair may react faster in another way. Against measurements on small molecules, ωB97M-V missed three of our five marks. Its reaction enthalpies are off by 7 kJ/mol on average (8%) in 27 cases with no transition metal, which passed, and by 20 (24%) in 14 with one, which missed. Its 16 rates of abstraction are off threefold on average, which passed. Its 12 other rates are off twentyfold, and their changes between like cases by 106%, which missed. The worst are its only two of transition metals: Ti(NMe2)4 with NH3 is ten million times too slow, for no known reason, and Fe(CO)4 with H2, which changes spin, 20,000 times too fast. Its 20 activation energies are off by 7 kJ/mol (42%), which missed. In that order CCSD(T), which lacks that Ti case, is off by 6%, 16%, elevenfold, eightfold and 21%. Four more cases have no calculated rate. Nearly all the rates are of silanes and germanes, and none is of Mo, W, Ru, Rh or Ir, nor of an exchange between centres, a silylation, an addition to an oxo or a transfer of O."], "members": [{"member": "Hf(N(CH3)2)3Cp + AlCl3 → Hf(N(CH3)2)3Cl + AlCpCl2 (Cp is cyclopentadienyl, C5H5)", "note": "Its own record has doubts.", "ωB97M-V": -68.9, "PW6B95-D3(BJ)": -79.7, "PBE0-D3(BJ)": -65.7, "r²SCAN-D4": -57.6}, {"member": "Ir(C2H4)2Cp + AlCl3 → Ir(C2H4)2Cl + AlCpCl2 (Cp is cyclopentadienyl, C5H5)", "note": "Its own record has doubts.", "ωB97M-V": 16.2, "PW6B95-D3(BJ)": 7.0, "PBE0-D3(BJ)": 7.7, "r²SCAN-D4": 2.0}, {"member": "Ir(CH2CHCHCH2)Cp + AlCl3 → Ir(CH2CHCHCH2)Cl + AlCpCl2 (Cp is cyclopentadienyl, C5H5)", "note": "Its own record has doubts.", "ωB97M-V": 20.3, "PW6B95-D3(BJ)": 9.2, "PBE0-D3(BJ)": 11.9, "r²SCAN-D4": 6.9}, {"member": "Mo(CH2CHCH2)Cp(CO)2 + AlCl3 → Mo(CH2CHCH2)Cl(CO)2 + AlCpCl2 (Cp is cyclopentadienyl, C5H5)", "ωB97M-V": 30.5, "PW6B95-D3(BJ)": 22.7, "PBE0-D3(BJ)": 24.8, "r²SCAN-D4": 24.5}, {"member": "MoCp(CO)2(NO) + AlCl3 → MoCl(CO)2(NO) + AlCpCl2 (Cp is cyclopentadienyl, C5H5)", "ωB97M-V": 23.3, "PW6B95-D3(BJ)": 22.8, "PBE0-D3(BJ)": 23.7, "r²SCAN-D4": 26.3}, {"member": "MoCp2Cl2 + AlCl3 → MoCpCl3 + AlCpCl2 (Cp is cyclopentadienyl, C5H5) (MoCpCl3 as a triplet)", "note": "Its own record has doubts.", "ωB97M-V": 56.8, "PW6B95-D3(BJ)": 56.8, "PBE0-D3(BJ)": 36.8, "r²SCAN-D4": 25.1}, {"member": "MoH2Cp2 + AlCl3 → MoH2CpCl + AlCpCl2 (Cp is cyclopentadienyl, C5H5)", "note": "Its own record has doubts.", "ωB97M-V": 95.6, "PW6B95-D3(BJ)": 92.5, "PBE0-D3(BJ)": 89.2, "r²SCAN-D4": 90.0}, {"member": "MoHCp(CO)3 + AlCl3 → MoHCl(CO)3 + AlCpCl2 (Cp is cyclopentadienyl, C5H5)", "ωB97M-V": 69.8, "PW6B95-D3(BJ)": 62.9, "PBE0-D3(BJ)": 62.3, "r²SCAN-D4": 62.0}, {"member": "NbCp(CO)4 + AlCl3 → NbCl(CO)4 + AlCpCl2 (Cp is cyclopentadienyl, C5H5)", "note": "Its own record has doubts.", "ωB97M-V": 50.8, "PW6B95-D3(BJ)": 44.6, "PBE0-D3(BJ)": 43.8, "r²SCAN-D4": 45.9}, {"member": "NbH3Cp2 + AlCl3 → NbH3CpCl + AlCpCl2 (Cp is cyclopentadienyl, C5H5)", "note": "Its own record has doubts.", "ωB97M-V": 74.7, "PW6B95-D3(BJ)": 66.2, "PBE0-D3(BJ)": 63.9, "r²SCAN-D4": 65.9}, {"member": "Ni(CH2CHCH2)Cp + AlCl3 → Ni(CH2CHCH2)Cl + AlCpCl2 (Cp is cyclopentadienyl, C5H5)", "note": "Its own record has doubts.", "ωB97M-V": -36.2, "PW6B95-D3(BJ)": -40.6, "PBE0-D3(BJ)": -41.7, "r²SCAN-D4": -34.8}, {"member": "NiCp(NO) + AlCl3 → NiCl(NO) + AlCpCl2 (Cp is cyclopentadienyl, C5H5)", "note": "Its own record has doubts.", "ωB97M-V": -32.1, "PW6B95-D3(BJ)": -34.7, "PBE0-D3(BJ)": -33.9, "r²SCAN-D4": -27.3}, {"member": "NiCp2 + AlCl3 → NiCpCl + AlCpCl2 (Cp is cyclopentadienyl, C5H5) (NiCp2 as a triplet) (NiCpCl as a triplet)", "note": "Its own record has doubts.", "ωB97M-V": -27.7, "PW6B95-D3(BJ)": -31.5, "PBE0-D3(BJ)": -34.3, "r²SCAN-D4": -30.9}, {"member": "Pt(CH3)3Cp + AlCl3 → Pt(CH3)3Cl + AlCpCl2 (Cp is cyclopentadienyl, C5H5)", "note": "Its own record has doubts.", "ωB97M-V": -14.4, "PBE0-D3(BJ)": -22.1, "r²SCAN-D4": -25.1}, {"member": "Rh(C2H4)2Cp + AlCl3 → Rh(C2H4)2Cl + AlCpCl2 (Cp is cyclopentadienyl, C5H5)", "note": "Its own record has doubts.", "ωB97M-V": 5.3, "PW6B95-D3(BJ)": 0.0, "PBE0-D3(BJ)": -5.0, "r²SCAN-D4": -10.3}, {"member": "Rh(CH2CHCHCH2)Cp + AlCl3 → Rh(CH2CHCHCH2)Cl + AlCpCl2 (Cp is cyclopentadienyl, C5H5)", "note": "Its own record has doubts.", "ωB97M-V": -10.4, "PW6B95-D3(BJ)": -17.1, "PBE0-D3(BJ)": -14.6, "r²SCAN-D4": -14.6}, {"member": "Rh(cod)Cp + AlCl3 → Rh(cod)Cl + AlCpCl2 (cod is 1,5-cyclooctadiene, C8H12) (Cp is cyclopentadienyl, C5H5)", "note": "Its own record has doubts.", "ωB97M-V": -13.0, "PW6B95-D3(BJ)": -17.7, "PBE0-D3(BJ)": -23.4, "r²SCAN-D4": -27.0}, {"member": "RhCp(CO)2 + AlCl3 → RhCl(CO)2 + AlCpCl2 (Cp is cyclopentadienyl, C5H5)", "ωB97M-V": 13.7, "PW6B95-D3(BJ)": 9.4, "PBE0-D3(BJ)": 9.5, "r²SCAN-D4": 11.9}, {"member": "Ru(C2H5)Cp(CO)2 + AlCl3 → Ru(C2H5)Cl(CO)2 + AlCpCl2 (Cp is cyclopentadienyl, C5H5)", "ωB97M-V": 38.9, "PW6B95-D3(BJ)": 34.8, "PBE0-D3(BJ)": 35.8, "r²SCAN-D4": 32.8}, {"member": "Ru(CH3)Cp(CO)2 + AlCl3 → Ru(CH3)Cl(CO)2 + AlCpCl2 (Cp is cyclopentadienyl, C5H5)", "note": "Its own record has doubts.", "ωB97M-V": 51.9, "PW6B95-D3(BJ)": 45.4, "PBE0-D3(BJ)": 46.1, "r²SCAN-D4": 41.2}, {"member": "RuCp2 + AlCl3 → RuCpCl + AlCpCl2 (Cp is cyclopentadienyl, C5H5)", "ωB97M-V": 65.4, "PW6B95-D3(BJ)": 62.2, "PBE0-D3(BJ)": 57.3, "r²SCAN-D4": 50.6}, {"member": "TaCp(CO)4 + AlCl3 → TaCl(CO)4 + AlCpCl2 (Cp is cyclopentadienyl, C5H5)", "ωB97M-V": 63.6, "PW6B95-D3(BJ)": 55.8, "PBE0-D3(BJ)": 55.3, "r²SCAN-D4": 56.3}, {"member": "TaH3Cp2 + AlCl3 → TaH3CpCl + AlCpCl2 (Cp is cyclopentadienyl, C5H5)", "note": "Its own record has doubts.", "ωB97M-V": 85.9, "PW6B95-D3(BJ)": 76.8, "PBE0-D3(BJ)": 74.0, "r²SCAN-D4": 75.5}, {"member": "Ti(CH3)2Cp2 + AlCl3 → Ti(CH3)2CpCl + AlCpCl2 (Cp is cyclopentadienyl, C5H5)", "note": "Its own record has doubts.", "ωB97M-V": 22.5, "PW6B95-D3(BJ)": 25.5, "PBE0-D3(BJ)": 10.2, "r²SCAN-D4": 15.4}, {"member": "TiCpCl3 + AlCl3 → TiCl4 + AlCpCl2 (Cp is cyclopentadienyl, C5H5)", "ωB97M-V": 90.7, "PW6B95-D3(BJ)": 80.3, "PBE0-D3(BJ)": 73.6, "r²SCAN-D4": 69.5}], "agreement": {"margin": 4.0, "all methods": {"on_each_member's_sign": {"agree": 23, "disagree": 1, "too_close_to_tell": 1}, "on_each_pair's_order": {"agree": 269, "disagree": 6, "too_close_to_tell": 25}}, "PBE0-D3(BJ) against ωB97M-V": {"on_each_member's_sign": {"agree": 24, "disagree": 1}, "on_each_pair's_order": {"agree": 281, "disagree": 2, "too_close_to_tell": 17}, "mean_difference": -7.52, "mean_absolute_difference_as_percent_of_the_mean_size": 18.1, "mean_absolute_difference_in_changes_between_members_as_percent_of_their_mean_size": 10.6}, "r²SCAN-D4 against ωB97M-V": {"on_each_member's_sign": {"agree": 23, "disagree": 1, "too_close_to_tell": 1}, "on_each_pair's_order": {"agree": 275, "disagree": 5, "too_close_to_tell": 20}, "mean_difference": -7.96, "mean_absolute_difference_as_percent_of_the_mean_size": 22.3, "mean_absolute_difference_in_changes_between_members_as_percent_of_their_mean_size": 18.6}, "PW6B95-D3(BJ) against ωB97M-V": {"on_each_member's_sign": {"agree": 23, "disagree": 0, "too_close_to_tell": 1}, "on_each_pair's_order": {"agree": 259, "disagree": 0, "too_close_to_tell": 17}, "mean_difference": -5.58, "mean_absolute_difference_as_percent_of_the_mean_size": 13.2, "mean_absolute_difference_in_changes_between_members_as_percent_of_their_mean_size": 7.9}}}]}